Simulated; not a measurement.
{"reaction": "SiH2Br2 + H2 → SiH3Br + HBr", "what": "Hydrogenolysis in the gas: one H of H2 takes the place of Br on Si, and that leaves with the other.", "about": "One reaction of two uncharged molecules in the gas. The first is a precursor for atomic layer or chemical vapour deposition, a fragment of one or the product of its earlier exchanges, and the other a co-reactant, etchant, by-product or radical that it may meet. Such reactions run where doses overlap, and are only analogues of those on a surface. The reaction was listed by rule, so the same pair may react faster in another way, and its molecules may never have been made. Each is taken as a monomer, though some, such as BH3 and many of Al's, dimerise. Formulas show which atoms are joined, and no multiple bonds.", "method": {"program": "PySCF 2.15.1, in Gaussian basis sets with density fitting. Elements beyond Kr have scalar-relativistic core potentials, and lighter ones no relativity.", "search": "The learned potential OrbMol-v2 searched each molecule's shapes, conformers and spins. It sought the path from random guesses with the bonds half made, and by drawing the free molecules together, and followed each saddle down on both sides. Isomers of one complex are taken to interconvert freely.", "structures": "The lowest few forms of each molecule and the lowest path's saddles were relaxed in ωB97X-D3(BJ), in def2-TZVP with def2-SVP on C and H. So were that path's intermediates, and the reactants' complex and the deepest one where the potential binds them by over 34 kJ/mol, in one whole spin. That functional also gave the harmonic vibrations (by finite differences), the dipoles, the Mayer bond orders and the Hirshfeld charges, whose free atoms are spherical, spin-restricted Hartree–Fock ones.", "energies": "Single points on those structures in def2-TZVPD, with no counterpoise correction. ωB97M-V is the main method, and each molecule has the spin that is lowest in it. Open shells are unrestricted, and so is a singlet saddle, pair's complex or molecule with a partly filled d shell, where ωB97X-D3(BJ) finds that lower. Those states were tested for stability only in that functional, from which the others start. The d⁰ molecules of Cr, Ru and Os were tested too, unless a doubt says otherwise, but are taken as open shells only where all four functionals prefer that by 8 kJ/mol or more, since exact exchange favours it. Other singlet molecules are restricted and untested. r²SCAN has no exact exchange, and usually puts barriers too low. Spin–orbit coupling is left out, but for the levels of free O, OH and halogen atoms, which are from separate first-order PBE0 runs in our DFT code.", "CCSD(T)": "On restricted Hartree–Fock orbitals with a frozen core, in def2-TZVPP, plus MP2's change on going to def2-QZVPP. It isn't extrapolated to a complete basis. Transition metals' outer s and p shells, and the d shells of Ga to Br and In to I, are correlated in these valence bases with no counterpoise correction, which overbinds their saddles and complexes (by up to 26 kJ/mol, or 39%, in a few tests in MP2).", "thermal_terms": "Ideal gases at 1 bar, of rigid rotors with unscaled harmonic vibrations, each in one conformer. The entropy of modes under about 100 cm⁻¹ is damped by Grimme's formula. All the methods share these terms.", "rates": "Transition-state theory from the free reactants over each saddle, with Eckart's tunnelling. That is in series with their meeting, as hard spheres 5 Å across, and with the products' parting, by detailed balance with such a meeting (or for a single product, with its falling apart at kT/h). They're forward rates, in the limit of high pressure, with any complex in a steady state. An error of 10 kJ/mol changes one eightfold at 300 °C. The shared entropies' error can be tenfold too, and isn't in the spread."}, "known_errors": ["Against measurements on small molecules, ωB97M-V missed three of our five marks. Its reaction enthalpies are off by 7 kJ/mol on average (8%) in 27 cases with no transition metal, which passed, and by 20 (24%) in 14 with one, which missed. Its 16 rates of abstraction are off threefold on average, which passed. Its 12 other rates are off twentyfold, and their changes between like cases by 106%, which missed. The worst are its only two of transition metals: Ti(NMe2)4 with NH3 is ten million times too slow, for no known reason, and Fe(CO)4 with H2, which changes spin, 20,000 times too fast. Its 20 activation energies are off by 7 kJ/mol (42%), which missed. In that order CCSD(T), which lacks that Ti case, is off by 6%, 16%, elevenfold, eightfold and 21%. Four more cases have no calculated rate. Nearly all the rates are of silanes and germanes, and none is of Mo, W, Ru, Rh or Ir, nor of an exchange between centres, a silylation, an addition to an oxo or a transfer of O.", "In 47 random cases with a rate, most of them small, a separate search from other random starts gave one over ten times higher in 1 (2%), by 300,000 times, and over ten times lower in 2.", "DFT refines only the potential's lowest saddle for a stage, unless that fails. "], "molecules": {"SiH2Br2": {"spin": "singlet", "reacting_bonds": ["Si–Br 2.20 Å, order 1.18"], "charges_e": ["Si +0.30"], "dipole_D": 1.16, "symmetry_number": 2}, "H2": {"spin": "singlet", "reacting_bonds": ["H–H 0.76 Å, order 1.00"], "dipole_D": 0.0, "symmetry_number": 2}, "SiH3Br": {"spin": "singlet", "reacting_bonds": ["Si–H 1.48 Å, order 0.95"], "charges_e": ["Si +0.31"], "dipole_D": 1.37, "symmetry_number": 3}, "HBr": {"spin": "singlet", "reacting_bonds": ["H–Br 1.42 Å, order 0.99"], "dipole_D": 0.95, "symmetry_number": 1}}, "reaction_enthalpy_at_298_K_kJ_mol": {"ωB97M-V": 74.6, "PW6B95-D3(BJ)": 77.4, "PBE0-D3(BJ)": 75.7, "r²SCAN-D4": 80.2, "CCSD(T)": 74.0, "range": "6.2 kJ/mol, 8% of their mean size", "signs": "agree"}, "of_which_zero_point_kJ_mol": 6.1, "reaction_entropy_at_298_K_J_mol_K": 20.9, "ωB97M-V_reaction_free_energy_at_1_bar_kJ_mol": {"100 °C": 66.9, "200 °C": 65.0, "300 °C": 63.4, "400 °C": 61.9}, "paths": [{"whole_spin": "singlet", "tries": 192, "path": "The lowest found. A lower one may exist.", "stages": [{"saddle_between": "the reactants' complex and the products' complex, by descents in DFT", "imaginary_mode_cm-1": "700i", "enthalpy_over_the_free_reactants_at_298_K_kJ_mol": {"ωB97M-V": 209.5, "PW6B95-D3(BJ)": 201.0, "PBE0-D3(BJ)": 188.8, "r²SCAN-D4": 191.3, "CCSD(T)": 216.0, "range": "27.2 kJ/mol, 14% of their mean size", "signs": "agree"}, "of_which_zero_point_kJ_mol": 10.8, "entropy_at_298_K_J_mol_K": -111.6, "parting": ["Si–Br 2.60 Å, order 0.64", "H–H 0.90 Å, order 0.46"], "forming": ["Si–H 1.68 Å, order 0.42", "H–Br 1.89 Å, order 0.25"], "other_bonds_between_the_two": ["Si–H 1.77 Å, order 0.24"], "charge_on_the_first_reactants_atoms_e": -0.13, "structure_Å": "Br 0.00 0.00 0.00; Si 2.16 -0.39 -0.53; H 2.44 -1.60 0.24; H 2.75 0.94 -0.37; Br 4.27 -0.98 -1.94; H 2.40 -0.82 -2.23; H 1.53 -0.68 -2.06"}]}], "rates": {"°C": [100, 200, 300, 400], "log10_rate_constant_cm3_per_molecule_and_s": {"ωB97M-V": [-41.4, -35.1, -31.0, -28.1], "PW6B95-D3(BJ)": [-40.2, -34.2, -30.2, -27.4], "PBE0-D3(BJ)": [-38.5, -32.8, -29.1, -26.5], "r²SCAN-D4": [-38.9, -33.1, -29.4, -26.7], "CCSD(T)": [-42.3, -35.9, -31.6, -28.6], "range": [3.8, 3.1, 2.5, 2.1]}, "ωB97M-V_log10_chance_per_collision": [-32.6, -26.4, -22.3, -19.4], "ωB97M-V_limited_at_300_°C_by": "a saddle", "ωB97M-V_tunnelling_factor_at_the_highest_saddle": [1.4, 1.2, 1.1, 1.1]}, "run_times": ["search over shapes, conformers and spins, with the learned potential OrbMol-v2, 4 runs (2 to 5 atoms): 11 to 15 s each on 4 vCPUs (AMD EPYC, Intel Xeon).", "ωB97X-D3(BJ) relaxations and vibrations, and single points in four functionals, in PySCF, 4 runs (2 to 5 atoms): 8 to 232 s each on 4 vCPUs (AMD EPYC, Intel Xeon).", "search for a reaction's path, with the learned potential OrbMol-v2, 2 runs (7 atoms): 132 to 207 s each on 16 vCPUs (AMD EPYC).", "ωB97X-D3(BJ) saddle search and vibrations, and single points in four functionals, in PySCF (7 atoms): 731 s on 8 vCPUs (AMD EPYC).", "CCSD(T) in a triple-zeta basis, and MP2 in that and a quadruple-zeta one, in PySCF, 2 runs (5 to 7 atoms): 115 to 126 s each on 8 vCPUs (AMD EPYC).", "CCSD(T) in a triple-zeta basis, and MP2 in that and a quadruple-zeta one, in PySCF, 3 runs (2 to 5 atoms): 4 to 31 s each on 4 vCPUs (AMD EPYC)."]}